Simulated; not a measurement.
{"material": "P-1 Ca₂V₂O₇(001) on Pm-3m KMgF₃(110)", "family": "junctions of semiconductors and insulators", "design": {"substrate": "KMgF3", "film": "Ca2V2O7", "fit": 1}, "method": "One abrupt interface between two stoichiometric slabs in vacuum, at 0 K, with the film strained to the substrate. Indices are on the axes of each space group's standard setting. Each crystal was relaxed beforehand in r²SCAN+rVV10 in VASP. The learned potential PET-MAD ranked its faces and endings, and with D3 chose the arrangement, and but for magnetic metals and some other magnets set the film's thinning and inner displacements and each slab's far face, which DFT holds as they are. r²SCAN+rVV10 in our DFT code (PAW, 480 eV, dipole correction) relaxed up to 6 Å on each side of the interface, and the same atoms of each slab alone, for up to three pairs of endings. The values are those of the pair with the highest work of separation less the cost of its two cuts, which is the potential's less what the bare slabs gain in DFT. Band edges are those of the unstrained bulk crystals in HSE06, plus any spin–orbit shift from r²SCAN in VASP, lined up by the atoms' potentials in each slab's middle, and followed to the interface along any field there.", "check_against_measurements": {"summary": "The valence offsets were compared with published measurements on 103 pairs, whatever face was measured, and the conduction offsets on 40, many of them derived from measured gaps. They were 0.91 and 0.93 eV off (root mean square). Half of the valence offsets were within 0.38 eV, but 19 missed by over 1 eV, and the worst by 3.9 eV. Sorted afterwards, those with a face that is said to be made neutral by a partly filled plane, or with a warning of a field, did no better than predicting no change, and those with a gap of over 6 eV were about 1.2 eV off. The work and the dipole are unchecked. About a fifth of the library was added after this comparison: most of its magnets, ordered alloys and semimetals, every crystal of over 24 atoms, and those with Pr, Nd or a noble gas.", "properties": {"valence offset": {"bar": "missed, with a mean error in a change of 0.92 eV, against a bar of 0.35 and 1.76 for predicting no change", "least_change_taken_as_resolved": "0.95 eV"}, "conduction offset": {"bar": "missed, with a mean error in a change of 0.70 eV, against a bar of 0.35 and 1.42 for predicting no change", "least_change_taken_as_resolved": "0.95 eV"}}}, "warnings": ["Nothing tests how far the two crystals would react in time, or whether this interface could be grown. Other faces, endings or oxygen contents can give very different values."], "caution": "Some of these results are doubtful; see the notes after them.", "substrate": {"formula": "KMgF3", "space_group": "Pm-3m", "lattice_lengths_A": [3.95, 3.95, 3.95], "face": "(110)", "cells_in_the_ending": 1, "outer_planes_before_relaxing": "F, KMgF at 1.4 Å, F₂ at 2.8 Å (the cut goes through a plane of F₂, and leaves it partly filled, with F)", "on_the_relaxed_bare_face": "each element's outermost atom lies at a depth of 0.0 Å for F, 1.0 Å for K and 1.3 Å for Mg", "hse06_gap_eV": 9.8, "r2scan_rvv10_gap_without_spin_orbit_coupling_eV": 8.41, "spin_orbit_coupling_included": false, "bare_ionisation_energy_eV": 10.48, "bare_electron_affinity_eV": 0.68}, "film": {"formula": "Ca2V2O7", "space_group": "P-1", "lattice_lengths_A": [6.649, 6.915, 6.995], "face": "(001)", "cells_in_the_ending": 1, "outer_planes_before_relaxing": "O, CaO₂ at 0.5 Å, CaVO at 1.1 Å, VO at 1.8 Å", "on_the_relaxed_bare_face": "each element's outermost atom lies at a depth of 0.0 Å for O, 0.9 Å for Ca and 1.2 Å for V", "note": "The lattice lengths are the unstrained crystal's, and the bare levels the strained film's.", "hse06_gap_eV": 4.51, "r2scan_rvv10_gap_without_spin_orbit_coupling_eV": 3.19, "spin_orbit_coupling_included": false, "bare_ionisation_energy_eV": 7.88, "bare_electron_affinity_eV": 3.37}, "fit": "2 cells of Ca₂V₂O₇(001) on 4 of KMgF₃(110), with [010] along [1-11], in 88.3 Å² and 272 atoms; the film is strained by +1.0% and −4.3% in the plane and +1.9% along its normal", "values": {"valence_offset_eV": 1.87, "conduction_offset_eV": -3.42, "work_of_separation_J_per_m2": 0.9, "shortest_distance_across_A": 2.1, "interface_dipole_eV": -0.72, "alignment": "straddling (type I), with the lower conduction edge in Ca₂V₂O₇ and the higher valence edge in Ca₂V₂O₇"}, "standard_errors": {}, "definitions": {"valence_offset_eV": "The film's valence edge less the substrate's.", "conduction_offset_eV": "The film's conduction edge less the substrate's.", "work_of_separation_J_per_m2": "The energy to part the interface into two relaxed slabs, with the film still strained.", "shortest_distance_across_A": "The shortest distance between an atom of the substrate and one of the film.", "interface_dipole_eV": "How far joining raises the film's levels against the substrate's, from where a common vacuum level puts them."}, "search": ["the learned potential PET-MAD, with D3's dispersion, relaxed 32 placings of 2 pairs of endings, and has a work of separation of 0.92 J/m² for this one", "KMgF₃ ends, before relaxing and in one cell of its face, in F, KMgF at 1.4 Å, F₂ at 2.8 Å (the cut goes through a plane of F₂, and leaves it partly filled, with F)", "Ca₂V₂O₇ ends, before relaxing and in one cell of its face, in O, CaO₂ at 0.5 Å, CaVO at 1.1 Å, VO at 1.8 Å"], "other_endings": ["in the same DFT with Ca₂V₂O₇ ending in O, O₂ at 1.3 Å, V at 1.8 Å, CaVO at 2.4 Å (the cut goes through a plane of VO₂, and leaves it partly filled, with O), which ranks 0.12 J/m² behind: valence offset +2.19 eV, conduction offset −3.10 eV, dipole +0.27 eV and work of separation 0.80 J/m², with a bare ionisation energy of 8.55 eV for Ca₂V₂O₇ and V–F nearest across (its joined cell's furthest atom, of O, moved 2.46 Å; less sure, for a rearranged joined cell and a rearranged bare slab)"], "bonding": "shortest distance across 2.10 Å (O–Mg, the film's atom first); contacts within 1.17 times their covalent radii and 0.7 Å of both atoms' shortest: O–Mg 4.5 per nm² at 2.10–2.30 Å, V–F 1.1 per nm² at 2.14 Å, Ca–F 6.8 per nm² at 2.16–2.63 Å, O–K 4.5 per nm² at 2.66–3.05 Å", "structure": {"cell_A": [[3.95, 5.586, 0.0], [-11.85, 5.586, 0.0], [0.0, 0.0, 51.2]], "symbols": "F K Mg F F F K Mg F F F K Mg F F F K Mg F F F K Mg F F F K Mg F F F K Mg F F F K Mg F F F K Mg F F F K Mg F F F K Mg F F F K Mg F F F K Mg F F F K Mg F F F K Mg F F F K Mg F F F K Mg F F F K Mg F F F K Mg F F F K Mg F F F K Mg F F F K Mg F F F K Mg F F F K Mg F F F K Mg F F F K Mg F F F K Mg F F F K Mg F F O O Ca O O Ca V V O O O O O O V V Ca O O Ca O O O O Ca O O Ca V V O O O O O O V V Ca O O Ca O O O O Ca O O Ca V V O O O O O O V V Ca O O Ca O O O O Ca O O Ca V V O O O O O O V V Ca O O Ca O O O O Ca O O Ca V V O O O O O O V V Ca O O Ca O O O O Ca O O Ca V V O O O O O O V V Ca O O Ca O O", "substrate_atoms": 140, "positions_from_the_learned_potential_A": [[-5.92, 9.77, 6.52], [-7.9, 5.45, 7.52], [-5.92, 8.43, 7.81], [-7.9, 8.15, 7.7], [-5.93, 6.86, 8.99], [-5.93, 9.68, 9.26], [-7.9, 8.35, 10.57], [-5.92, 5.58, 10.53], [-7.9, 5.6, 10.54], [-5.92, 9.78, 11.94], [-5.92, 6.98, 11.94], [-7.9, 5.59, 13.34], [-5.92, 8.38, 13.34], [-7.9, 8.38, 13.34], [-5.92, 6.98, 14.74], [-5.92, 9.78, 14.74], [-7.9, 8.38, 16.13], [-5.92, 5.59, 16.13], [-7.9, 5.59, 16.13], [-5.92, 9.78, 17.53], [-5.92, 6.98, 17.53], [-7.9, 5.59, 18.93], [-5.92, 8.38, 18.93], [-7.9, 8.38, 18.93], [-5.9, 6.99, 20.36], [-5.91, 9.83, 20.25], [-7.89, 8.38, 21.7], [-5.93, 5.58, 21.77], [-7.86, 5.62, 21.73], [-5.87, 9.67, 22.89], [-5.85, 6.97, 23.26], [-7.56, 5.68, 24.73], [-5.98, 8.73, 24.58], [-7.84, 8.47, 24.3], [-9.85, 4.97, 25.26], [-5.92, 4.19, 6.52], [-3.95, 5.45, 7.52], [-5.92, 2.84, 7.81], [-3.95, 8.15, 7.7], [-1.98, 6.86, 8.99], [-5.93, 4.09, 9.26], [-3.95, 8.35, 10.57], [-1.97, 5.58, 10.53], [-3.95, 5.6, 10.54], [-5.92, 4.19, 11.94], [-1.98, 6.98, 11.94], [-3.95, 5.59, 13.34], [-1.98, 8.38, 13.34], [-3.95, 8.38, 13.34], [-1.98, 6.98, 14.74], [-5.92, 4.19, 14.74], [-3.95, 8.38, 16.13], [-1.98, 5.59, 16.13], [-3.95, 5.59, 16.13], [-5.92, 4.19, 17.53], [-1.98, 6.98, 17.53], [-3.95, 5.59, 18.93], [-1.98, 8.38, 18.93], [-3.95, 8.38, 18.93], [-1.99, 6.97, 20.35], [-5.93, 4.19, 20.33], [-3.96, 8.37, 21.71], [-2.0, 5.54, 21.74], [-3.96, 5.53, 21.74], [-5.95, 4.06, 23.14], [-2.05, 6.89, 23.19], [-4.07, 5.54, 24.48], [-2.07, 8.2, 24.59], [-4.08, 8.41, 24.84], [-5.55, 3.93, 25.83], [1.98, 4.19, 6.52], [-7.9, 11.04, 7.52], [1.98, 2.84, 7.81], [0.0, 2.56, 7.7], [-9.88, 6.86, 8.99], [1.97, 4.09, 9.26], [-0.0, 2.76, 10.57], [-9.87, 5.58, 10.53], [0.0, 0.01, 10.54], [1.98, 4.19, 11.94], [-9.88, 6.98, 11.94], [0.0, 0.0, 13.34], [1.98, 2.79, 13.34], [-0.0, 2.79, 13.34], [-9.88, 6.98, 14.74], [1.98, 4.19, 14.74], [-0.0, 2.79, 16.13], [-9.88, 5.59, 16.13], [0.0, 0.0, 16.13], [1.98, 4.19, 17.53], [-9.88, 6.98, 17.53], [0.0, 0.0, 18.93], [1.98, 2.79, 18.93], [-0.0, 2.79, 18.93], [-9.86, 7.01, 20.34], [1.96, 4.22, 20.29], [0.03, 2.78, 21.74], [-9.83, 5.62, 21.72], [0.0, 0.04, 21.67], [1.95, 4.15, 23.04], [-9.83, 6.98, 23.2], [-0.06, 0.11, 24.25], [-9.76, 8.44, 24.63], [0.06, 2.75, 24.52], [2.22, 4.54, 25.63], [-1.97, 4.19, 6.52], [0.0, 5.45, 7.52], [-1.97, 2.84, 7.81], [-3.95, 2.56, 7.7], [-1.98, 1.27, 8.99], [-1.98, 4.09, 9.26], [-3.95, 2.76, 10.57], [1.98, 5.58, 10.53], [0.0, 5.6, 10.54], [-1.98, 4.19, 11.94], [-1.98, 1.4, 11.94], [-0.0, 5.59, 13.34], [-1.98, 2.79, 13.34], [-3.95, 2.79, 13.34], [-1.98, 1.4, 14.74], [-1.98, 4.19, 14.74], [-3.95, 2.79, 16.13], [1.98, 5.59, 16.13], [-0.0, 5.59, 16.13], [-1.98, 4.19, 17.53], [-1.98, 1.4, 17.53], [-0.0, 5.59, 18.93], [-1.98, 2.79, 18.93], [-3.95, 2.79, 18.93], [-2.0, 1.41, 20.34], [-1.98, 4.18, 20.32], [-3.97, 2.75, 21.76], [1.96, 5.58, 21.71], [-0.03, 5.59, 21.74], [-2.01, 4.09, 23.14], [-2.0, 1.36, 23.2], [-0.01, 5.42, 24.51], [-1.91, 2.75, 24.65], [-3.89, 2.41, 24.75], [-2.27, 4.35, 25.8], [1.52, 6.71, 44.68], [-0.87, 5.35, 44.03], [-1.58, 3.15, 43.82], [-7.68, 10.99, 44.17], [-3.54, 4.23, 43.93], [-8.85, 9.17, 43.48], [0.56, 6.12, 43.47], [-4.8, 3.43, 43.1], [0.17, 2.18, 42.8], [1.46, 5.0, 42.55], [-3.67, 1.98, 42.47], [-1.35, 3.64, 41.52], [-2.51, 6.14, 41.25], [-11.26, 6.07, 41.23], [-0.28, 2.02, 40.96], [-1.73, 4.89, 40.41], [1.89, 4.76, 40.25], [-1.66, 1.4, 40.24], [0.67, 2.81, 39.85], [-3.78, 2.22, 39.89], [-0.33, 5.53, 39.63], [-2.79, 4.28, 39.25], [-11.38, 5.64, 38.26], [2.0, 4.35, 37.87], [1.46, 2.11, 37.66], [-2.93, 1.45, 37.7], [-0.64, 2.94, 37.25], [-0.25, 5.15, 37.25], [3.39, 5.0, 37.07], [-2.01, 2.25, 36.56], [-2.94, 3.79, 36.36], [-1.72, 6.59, 36.2], [-1.0, 0.65, 35.94], [1.47, 2.48, 35.16], [0.22, 4.92, 34.9], [-2.51, 2.14, 34.74], [-3.44, 3.68, 34.54], [1.03, 3.72, 34.04], [-1.25, 6.36, 33.86], [-4.81, 3.0, 33.86], [-2.52, 4.48, 33.41], [-0.99, 1.03, 33.44], [2.42, 4.37, 33.24], [0.0, 3.08, 32.84], [-2.66, 1.65, 31.86], [-1.14, 5.97, 31.46], [-1.69, 3.72, 31.3], [-0.21, 0.42, 31.25], [-3.77, 4.51, 30.92], [2.64, 4.0, 30.86], [0.27, 6.6, 30.68], [0.6, 1.21, 30.05], [-0.38, 2.69, 29.77], [1.1, 5.37, 29.88], [-4.04, 2.31, 29.59], [-2.02, 3.97, 28.2], [-8.58, 9.33, 28.51], [0.03, 0.92, 28.27], [-0.78, 2.67, 27.87], [-1.92, 5.72, 27.39], [1.85, 5.3, 27.66], [-1.78, 1.86, 26.64], [0.41, 3.45, 27.16], [-3.95, 2.87, 27.14], [-0.3, 6.11, 27.4], [-2.44, 6.83, 26.14], [-4.41, 9.5, 44.68], [-6.8, 8.15, 44.03], [-7.5, 5.94, 43.82], [-1.75, 8.2, 44.17], [-9.47, 7.02, 43.93], [-2.92, 6.37, 43.48], [-5.36, 8.91, 43.47], [-10.72, 6.23, 43.1], [-5.75, 4.97, 42.8], [-4.47, 7.79, 42.55], [-9.59, 4.78, 42.47], [-7.28, 6.43, 41.52], [-8.43, 8.93, 41.25], [-5.33, 3.28, 41.23], [-6.2, 4.81, 40.96], [-7.66, 7.68, 40.41], [-4.03, 7.55, 40.25], [-7.59, 4.2, 40.24], [-5.26, 5.6, 39.85], [-9.71, 5.01, 39.89], [-6.26, 8.33, 39.63], [-8.72, 7.07, 39.25], [-5.46, 2.85, 38.26], [-3.92, 7.15, 37.87], [-4.47, 4.91, 37.66], [-8.86, 4.25, 37.7], [-6.57, 5.73, 37.25], [-6.17, 7.95, 37.25], [-2.53, 7.8, 37.07], [-7.94, 5.04, 36.56], [-8.87, 6.58, 36.36], [-7.65, 9.38, 36.2], [-6.92, 3.45, 35.94], [-4.46, 5.27, 35.16], [-5.71, 7.72, 34.9], [-8.44, 4.93, 34.74], [-9.37, 6.48, 34.54], [-4.9, 6.51, 34.04], [-7.18, 9.16, 33.86], [-10.74, 5.79, 33.86], [-8.44, 7.27, 33.41], [-6.91, 3.82, 33.44], [-3.5, 7.17, 33.24], [-5.92, 5.88, 32.84], [-8.59, 4.44, 31.86], [-7.05, 8.74, 31.46], [-7.67, 6.51, 31.21], [-6.09, 3.07, 31.3], [-9.81, 7.44, 30.63], [-3.44, 6.75, 30.88], [-5.66, 9.42, 30.66], [-5.13, 3.85, 30.21], [-5.98, 5.46, 29.97], [-4.82, 8.26, 29.75], [-10.1, 5.11, 29.63], [-7.57, 6.83, 28.72], [-2.69, 6.47, 28.68], [-5.7, 3.69, 28.42], [-6.44, 5.35, 28.14], [-7.93, 8.09, 27.57], [-4.01, 8.03, 27.48], [-7.79, 4.73, 27.31], [-5.39, 6.15, 27.15], [-9.98, 5.41, 27.38], [-6.48, 8.61, 26.8], [-9.07, 7.45, 26.46]], "relaxed_positions_A": [[-5.92, 9.77, 6.52], [-7.9, 5.45, 7.52], [-5.92, 8.43, 7.81], [-7.9, 8.15, 7.7], [-5.93, 6.86, 8.99], [-5.93, 9.68, 9.26], [-7.9, 8.35, 10.57], [-5.92, 5.58, 10.53], [-7.9, 5.6, 10.54], [-5.92, 9.78, 11.94], [-5.92, 6.98, 11.94], [-7.9, 5.59, 13.34], [-5.92, 8.38, 13.34], [-7.9, 8.38, 13.34], [-5.92, 6.98, 14.74], [-5.92, 9.78, 14.74], [-7.9, 8.38, 16.13], [-5.92, 5.59, 16.13], [-7.9, 5.59, 16.13], [-5.92, 9.78, 17.53], [-5.92, 6.98, 17.53], [-7.9, 5.59, 18.93], [-5.92, 8.38, 18.93], [-7.9, 8.38, 18.93], [-5.9, 7.0, 20.36], [-5.9, 9.84, 20.25], [-7.89, 8.39, 21.7], [-5.92, 5.58, 21.78], [-7.86, 5.63, 21.74], [-5.85, 9.67, 22.89], [-5.84, 6.97, 23.28], [-7.58, 5.68, 24.7], [-5.98, 8.73, 24.58], [-7.84, 8.48, 24.3], [-9.87, 4.97, 25.26], [-5.92, 4.19, 6.52], [-3.95, 5.45, 7.52], [-5.92, 2.84, 7.81], [-3.95, 8.15, 7.7], [-1.98, 6.86, 8.99], [-5.93, 4.09, 9.26], [-3.95, 8.35, 10.57], [-1.97, 5.58, 10.53], [-3.95, 5.6, 10.54], [-5.92, 4.19, 11.94], [-1.98, 6.98, 11.94], [-3.95, 5.59, 13.34], [-1.98, 8.38, 13.34], [-3.95, 8.38, 13.34], [-1.98, 6.98, 14.74], [-5.92, 4.19, 14.74], [-3.95, 8.38, 16.13], [-1.98, 5.59, 16.13], [-3.95, 5.59, 16.13], [-5.92, 4.19, 17.53], [-1.98, 6.98, 17.53], [-3.95, 5.59, 18.93], [-1.98, 8.38, 18.93], [-3.95, 8.38, 18.93], [-1.99, 6.97, 20.35], [-5.93, 4.19, 20.34], [-3.96, 8.37, 21.71], [-2.0, 5.54, 21.75], [-3.97, 5.53, 21.75], [-5.96, 4.07, 23.16], [-2.06, 6.89, 23.19], [-4.08, 5.54, 24.48], [-2.07, 8.2, 24.61], [-4.07, 8.43, 24.87], [-5.53, 3.92, 25.85], [1.98, 4.19, 6.52], [-7.9, 11.04, 7.52], [1.98, 2.84, 7.81], [0.0, 2.56, 7.7], [-9.88, 6.86, 8.99], [1.97, 4.09, 9.26], [-0.0, 2.76, 10.57], [-9.87, 5.58, 10.53], [0.0, 0.01, 10.54], [1.98, 4.19, 11.94], [-9.88, 6.98, 11.94], [0.0, 0.0, 13.34], [1.98, 2.79, 13.34], [0.0, 2.79, 13.34], [-9.88, 6.98, 14.74], [1.98, 4.19, 14.74], [0.0, 2.79, 16.13], [-9.88, 5.59, 16.13], [0.0, 0.0, 16.13], [1.98, 4.19, 17.53], [-9.88, 6.98, 17.53], [0.0, 0.0, 18.93], [1.98, 2.79, 18.93], [0.0, 2.79, 18.93], [-9.86, 7.02, 20.35], [1.96, 4.22, 20.29], [0.02, 2.79, 21.74], [-9.83, 5.62, 21.73], [0.0, 0.04, 21.67], [1.94, 4.14, 23.04], [-9.83, 6.97, 23.21], [-0.06, 0.11, 24.24], [-9.76, 8.44, 24.64], [0.06, 2.74, 24.52], [2.21, 4.55, 25.62], [-1.97, 4.19, 6.52], [0.0, 5.45, 7.52], [-1.97, 2.84, 7.81], [-3.95, 2.56, 7.7], [-1.98, 1.27, 8.99], [-1.98, 4.09, 9.26], [-3.95, 2.76, 10.57], [1.98, 5.58, 10.53], [0.0, 5.6, 10.54], [-1.98, 4.19, 11.94], [-1.98, 1.4, 11.94], [0.0, 5.59, 13.34], [-1.98, 2.79, 13.34], [-3.95, 2.79, 13.34], [-1.98, 1.4, 14.74], [-1.98, 4.19, 14.74], [-3.95, 2.79, 16.13], [1.98, 5.59, 16.13], [0.0, 5.59, 16.13], [-1.98, 4.19, 17.53], [-1.98, 1.4, 17.53], [0.0, 5.59, 18.93], [-1.98, 2.79, 18.93], [-3.95, 2.79, 18.93], [-2.0, 1.41, 20.35], [-1.98, 4.18, 20.33], [-3.97, 2.75, 21.76], [1.96, 5.58, 21.72], [-0.03, 5.59, 21.75], [-2.01, 4.1, 23.15], [-2.0, 1.36, 23.2], [-0.02, 5.41, 24.51], [-1.91, 2.74, 24.66], [-3.89, 2.39, 24.76], [-2.3, 4.34, 25.81], [1.52, 6.7, 44.69], [-0.87, 5.34, 44.04], [-1.57, 3.14, 43.83], [-7.68, 10.98, 44.18], [-3.54, 4.22, 43.94], [-8.85, 9.16, 43.49], [0.56, 6.11, 43.47], [-4.8, 3.42, 43.11], [0.17, 2.17, 42.8], [1.46, 4.99, 42.55], [-3.67, 1.97, 42.47], [-1.35, 3.63, 41.52], [-2.5, 6.13, 41.25], [-11.26, 6.06, 41.24], [-0.28, 2.01, 40.96], [-1.73, 4.88, 40.41], [1.89, 4.75, 40.26], [-1.66, 1.39, 40.24], [0.67, 2.8, 39.86], [-3.78, 2.21, 39.9], [-0.33, 5.52, 39.63], [-2.79, 4.27, 39.25], [-11.38, 5.63, 38.27], [2.0, 4.34, 37.88], [1.46, 2.1, 37.67], [-2.93, 1.44, 37.7], [-0.64, 2.93, 37.26], [-0.25, 5.14, 37.26], [3.39, 4.99, 37.08], [-2.01, 2.24, 36.57], [-2.94, 3.78, 36.37], [-1.72, 6.58, 36.21], [-1.0, 0.64, 35.95], [1.47, 2.47, 35.17], [0.22, 4.91, 34.91], [-2.51, 2.13, 34.75], [-3.44, 3.67, 34.55], [1.03, 3.71, 34.04], [-1.25, 6.35, 33.86], [-4.81, 2.99, 33.86], [-2.52, 4.47, 33.42], [-0.99, 1.02, 33.45], [2.42, 4.36, 33.24], [0.0, 3.07, 32.85], [-2.66, 1.64, 31.86], [-1.14, 5.97, 31.47], [-1.7, 3.71, 31.3], [-0.21, 0.41, 31.25], [-3.76, 4.53, 30.91], [2.64, 4.0, 30.86], [0.27, 6.6, 30.69], [0.6, 1.22, 30.06], [-0.38, 2.69, 29.78], [1.09, 5.36, 29.88], [-4.03, 2.31, 29.6], [-2.0, 3.98, 28.22], [-8.59, 9.33, 28.52], [0.04, 0.92, 28.28], [-0.77, 2.66, 27.89], [-1.93, 5.72, 27.4], [1.84, 5.3, 27.66], [-1.77, 1.86, 26.66], [0.42, 3.44, 27.15], [-3.93, 2.86, 27.16], [-0.31, 6.12, 27.41], [-2.45, 6.82, 26.15], [-4.41, 9.49, 44.69], [-6.8, 8.14, 44.04], [-7.5, 5.93, 43.83], [-1.75, 8.19, 44.18], [-9.47, 7.01, 43.94], [-2.92, 6.36, 43.49], [-5.36, 8.9, 43.47], [-10.72, 6.22, 43.11], [-5.75, 4.96, 42.8], [-4.46, 7.78, 42.55], [-9.59, 4.77, 42.47], [-7.28, 6.42, 41.52], [-8.43, 8.92, 41.25], [-5.33, 3.27, 41.24], [-6.2, 4.8, 40.96], [-7.66, 7.67, 40.41], [-4.03, 7.54, 40.26], [-7.59, 4.19, 40.24], [-5.25, 5.59, 39.86], [-9.7, 5.0, 39.9], [-6.26, 8.32, 39.63], [-8.71, 7.06, 39.25], [-5.45, 2.84, 38.27], [-3.92, 7.14, 37.88], [-4.47, 4.9, 37.67], [-8.86, 4.24, 37.7], [-6.57, 5.72, 37.26], [-6.17, 7.94, 37.26], [-2.53, 7.79, 37.08], [-7.94, 5.03, 36.57], [-8.87, 6.57, 36.37], [-7.65, 9.37, 36.21], [-6.92, 3.44, 35.95], [-4.45, 5.26, 35.17], [-5.71, 7.71, 34.91], [-8.44, 4.92, 34.75], [-9.37, 6.47, 34.55], [-4.9, 6.5, 34.04], [-7.18, 9.15, 33.86], [-10.73, 5.78, 33.86], [-8.44, 7.26, 33.42], [-6.91, 3.81, 33.45], [-3.5, 7.16, 33.24], [-5.92, 5.86, 32.85], [-8.59, 4.43, 31.86], [-7.05, 8.73, 31.47], [-7.68, 6.5, 31.22], [-6.08, 3.08, 31.31], [-9.8, 7.45, 30.64], [-3.43, 6.76, 30.89], [-5.66, 9.41, 30.67], [-5.13, 3.86, 30.22], [-6.0, 5.45, 29.98], [-4.82, 8.26, 29.76], [-10.09, 5.11, 29.63], [-7.57, 6.84, 28.74], [-2.71, 6.47, 28.68], [-5.68, 3.69, 28.43], [-6.44, 5.34, 28.14], [-7.93, 8.09, 27.59], [-4.02, 8.02, 27.47], [-7.8, 4.72, 27.31], [-5.41, 6.15, 27.16], [-9.97, 5.42, 27.37], [-6.47, 8.63, 26.83], [-9.06, 7.45, 26.47]], "largest_force_eV_per_A": 0.073}, "notes_on_the_results": {"warnings": ["KMgF₃'s bare levels, and so the dipole, are those of its partly filled plane, and may be far from a real surface's. So may the line-up, where the crystals hardly bond.", "The joined cell has rearranged, moving an atom of O in Ca₂V₂O₇ by 2.3 Å, and another search could end elsewhere."]}, "run_times": ["structure search with the learned potential PET-MAD and D3 (272 atoms): 1,234 s on 16 vCPUs (Intel Xeon).", "r²SCAN+rVV10 potentials and edges of a bulk crystal in our DFT code, 2 runs (5 to 22 atoms): 4 to 8 s each on 16 vCPUs (AMD EPYC).", "HSE06 band edges of a bulk crystal in our DFT code (5 atoms): 8 s on 16 vCPUs (Intel Xeon).", "HSE06 band edges of a bulk crystal in our DFT code (22 atoms): 12 s on 60 vCPUs (AMD EPYC).", "r²SCAN+rVV10 relaxation of a slab in our DFT code, 5 runs (132 to 272 atoms): 144 to 1,594 s each on 16 vCPUs (AMD EPYC).", "r²SCAN+rVV10 single point of a slab in our DFT code, 5 runs (132 to 272 atoms): 91 to 396 s each on 16 vCPUs (AMD EPYC, Intel Xeon)."]}